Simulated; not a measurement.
{"formula": "Zr(SO4)2·4H2O", "space_group": "Fddd", "property": "Bader charges", "method": {"name": "r²SCAN+rVV10, with Bader's analysis of the density", "program": "our DFT code", "known_error": "In our tests on over 100 crystals, our DFT code's and VASP's mean charges of an element differed by 0.01 e in the median, and by about 0.3 e at most, in perchlorates, where our DFT code's match a calculation with all the electrons."}, "notes": ["Sites are numbered by element in the order of the structure's list, and are given only where an element's atoms differ by 0.05 e or more.", "A Bader charge is not an oxidation state: in a salt it's usually smaller, and in an alloy it also counts how the atoms share the space.", "Our own script averages the atoms' charges, and gives any maximum of the density on a bond between two like atoms of a non-metal or metalloid to those atoms.", "The remaining notes are on the crystal's structure and ground state.", "The gap in r²SCAN+rVV10 is typically 20 to 30% too narrow, by our tests."], "values": {"mean_charges_e": {"Zr": 2.86, "H": 0.66, "S": 4.12, "O": -1.37}, "charges_of_unlike_sites_e": {"O1": -1.27, "O2": -1.41, "O3": -1.41}, "mean_basin_volumes_Å3": {"Zr": 9.6, "H": 1.5, "S": 3.4, "O": 14.7}}, "structure": {"origin_choice": 2, "cell": {"a": 5.407, "b": 11.694, "c": 25.825}, "sites": [["Zr", "8a", 0.125, 0.125, 0.125], ["H", "32h", 0.064, 0.0036, 0.3079], ["H", "32h", 0.1174, 0.3553, 0.2746], ["S", "16g", 0.125, 0.125, 0.4314], ["O", "32h", 0.0958, 0.3192, 0.3089], ["O", "32h", 0.0965, 0.3569, 0.7133], ["O", "32h", 0.0966, 0.0238, 0.8528]], "relaxed_in": "r²SCAN+rVV10", "starting_structure": "a guess, made by putting other elements into another crystal's structure, and relaxing or resizing it with learned potentials"}, "ground_state": {"method": "r²SCAN+rVV10", "program": "our DFT code", "energy_above_hull_meV_per_atom": 0, "magnetic_order": "none"}, "run_times": {"this_property": ["Our DFT code, r²SCAN+rVV10 single point with Bader charges (46 atoms, 120 k-points): 25 s on 16 vCPUs (Intel Xeon)."]}}